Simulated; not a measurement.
{"step": "CHCHO* → HCO* + CH*", "face": "Mo(111)", "method": "r²SCAN+rVV10 single points in two plane-wave PAW programs, our DFT code and VASP 6.6.1 (at 600 eV, mostly on its GW or hard potentials, with real-space projectors and from a rough start in RPBE), on a saddle and the minima on its two sides, as rev-vdW-DF2 made them from a learned potential's path. They share the slab of 84 atoms, the k-mesh and the smearing. Both values are without spin, so that they can be compared. rev-vdW-DF2 found no moment at the saddle, though r²SCAN may have a lower, magnetic state. The minima needn't be the lowest states of the reactants and products, and a star marks what is adsorbed. This tests the programs, and says nothing of the functional's own error.", "bonded": {"before": "C to 4 Mo; H to 1 Mo; C to 1 Mo; O to 2 Mo", "top": "C to 4 Mo; C to 2 Mo; O to 2 Mo", "after": "C to 4 Mo; C to 2 Mo; O to 2 Mo"}, "top_above_the_minimum_before_it_eV": {"our DFT code": 0.519, "VASP": 0.523, "difference": "0.004 eV, 0.8% of their mean size"}, "top_above_the_minimum_after_it_eV": {"our DFT code": 0.402, "VASP": 0.404, "difference": "0.002 eV, 0.5% of their mean size"}, "run_times": ["r²SCAN+rVV10 single point on a slab in our DFT code, with a search for lower electronic states, 3 runs (89 atoms): 261 to 775 s each on 16 vCPUs (AMD EPYC, Intel Xeon)."]}